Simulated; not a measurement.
{"material": "A monolayer of GeS, of SnS's type, with added electrons or holes", "series": ["A monolayer of GeS, of SnS's type: the density of added electrons changes"], "method": "Plane-wave PAW DFT in VASP, for free-standing layers, in r²SCAN+rVV10, PBEsol, PBEsol with spin–orbit coupling and LDA at 600 eV and 20×20 k-points. Each method's structures were relaxed with no field or carriers, and their atoms are held, so only the electrons respond. Electrons are added, or for a negative density taken away, with Fermi–Dirac fillings at 300 K and a truncated Coulomb interaction. So their field is the same on both sides, as between two distant, equal gates. A point is null where that field would pull the electrons out into the vacuum. Energies are the electrons' free energies. There is no magnetism, and spin–orbit coupling only where it's named, though it can decide which valleys the carriers fill. VASP's BRMIX warning comes at the first mixing, since the runs start from neutral atoms. At −10, −3, −1, +1 and +3×10¹³ electrons/cm² the carriers can fill light pockets, so the values are from 38×38 k-points. The band edge there is interpolated between those points. Each layer's type of structure is assumed, and it may never have been made in that form. The FFT grids are set by hand, so that compared runs share them, and VASP warns wherever one is under its accurate size.", "definitions": "The layer has two puckered planes, in a rectangular cell of 4 atoms. Its polar shift is the metals' along x (armchair), against the chalcogens that they face across the layer. The top of the reversal is the highest point of the path by which every cell reverses at once, with the lattice held and with no field or carriers. The opposite polarity is the polar form's mirror image, with the same values. Each list runs over the stated points.", "known_errors": ["The response to carriers wasn't checked against measurements in these layers.", "With the atoms held, the lattice's own response is missing."], "added_electrons_1e13_per_cm2": [-10, -3, -1, 0, 1, 3], "polar form": {"Fermi_level_over_the_carriers'_band_edge_meV": {"r²SCAN+rVV10": [-213.0, -68.0, -10.0, null, 9.0, 80.0], "PBEsol": [-402.0, -158.0, -54.0, null, 56.0, 133.0], "PBEsol with spin–orbit coupling": [-402.0, -158.0, -54.0, null, 83.0, 161.0], "LDA": [-430.0, -177.0, -61.0, null, 56.0, 84.0]}}, "energies_meV_per_cell": {"the top of the reversal over the polar form": {"r²SCAN+rVV10": [560.32, 585.56, 593.34, 597.32, 576.63, 537.7], "PBEsol": [73.51, 85.36, 89.53, 92.12, 86.26, 74.87], "LDA": [69.76, 71.05, 72.25, 73.21, 66.96, 55.77]}}, "r²SCAN+rVV10_structure_of_the_polar_form": {"cell_A": [[4.596, 0.0, 0.0], [0.0, 3.5349, 0.0], [0.0, 0.0, 17.0]], "fractional_positions": {"Ge": "0.1203 0.0000 0.5766; 0.6203 0.5000 0.4234", "S": "0.4706 0.5000 0.5590; 0.9706 0.0000 0.4410"}}, "run_times": ["r²SCAN+rVV10 relaxation in VASP (4 atoms): 582 s on 32 vCPUs (AMD EPYC).", "r²SCAN+rVV10 relaxation in VASP, 6 runs (4 atoms): 236 to 807 s each on 16 vCPUs (AMD EPYC, Intel Xeon).", "r²SCAN+rVV10 elastic band in VASP, 2 runs (4 atoms): 747 to 1,804 s each on 32 vCPUs (AMD EPYC, Intel Xeon).", "r²SCAN+rVV10 single point with carriers in VASP, 22 runs (4 atoms): 103 to 1,394 s each on 32 vCPUs (AMD EPYC, Intel Xeon).", "PBEsol relaxation in VASP, 4 runs (4 atoms): 180 to 556 s each on 8 vCPUs (AMD EPYC).", "PBEsol relaxation in VASP, 2 runs (4 atoms): 210 to 588 s each on 16 vCPUs (AMD EPYC).", "PBEsol elastic band in VASP (4 atoms): 723 s on 32 vCPUs (AMD EPYC).", "PBEsol single point with carriers in VASP, 22 runs (4 atoms): 64 to 826 s each on 32 vCPUs (AMD EPYC, Intel Xeon).", "PBEsol single point with carriers and spin–orbit coupling in VASP, 11 runs (4 atoms): 557 to 3,161 s each on 32 vCPUs (AMD EPYC, Intel Xeon).", "LDA relaxation in VASP, 4 runs (4 atoms): 130 to 527 s each on 8 vCPUs (AMD EPYC).", "LDA relaxation in VASP, 2 runs (4 atoms): 229 to 419 s each on 16 vCPUs (AMD EPYC).", "LDA elastic band in VASP (4 atoms): 382 s on 32 vCPUs (AMD EPYC).", "LDA single point with carriers in VASP, 22 runs (4 atoms): 57 to 464 s each on 32 vCPUs (AMD EPYC, Intel Xeon)."]}